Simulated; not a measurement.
{"series": "Paramagnetic Ir on a cation's site, where that cation's formal charge and the defect's charge add to +2, with S = 1/2", "what_changes": "the host or the site, and with them perhaps the atom that holds the spin", "about": "These values are gathered from the members' own records, and the series may have further members that aren't given here. A pair of members is compared in the methods that have both. The methods disagree on it if two put it in opposite orders, each by more than any stated margin, and it's otherwise too close to tell if one is within that margin. Signs are counted likewise. A percentage is null where the mean size is within the margin. Agreement between methods doesn't show that they're right.", "quantities": [{"quantity": "the isotropic hyperfine coupling of ¹⁹³Ir, in MHz", "methods_and_checks": ["These are calculated by DFT in VASP, in HSE06, a dielectric-dependent PBE0, r²SCAN and PBEsol, all at HSE06's static structure, with no spin–orbit coupling. Even in the hybrids, a small isotropic part can be off by tens of per cent or more for that reason, as each record's tests on radicals show. Each cell has one k-point. For the same spin density a coupling goes as 1/S. Against measured couplings, HSE06's median error in size was 7% for nuclei other than transition-metal guests' own, which passed our check, and 39% for those, which missed it: d³ and d⁵ ions were too small, and the d⁷ and d⁸ ions of Co, Ni and Cu too large."], "members": [{"member": "Ir_Al(-1) in α-Al₂O₃", "note": "the PAW file's error in its metal's a is large", "HSE06": -12.3, "DD-PBE0": -30.7, "PBEsol": 29.7}, {"member": "Ir_Hf(-2) in monoclinic HfO₂", "note": "the PAW file's error in its metal's a is large; never the lowest charge", "HSE06": -38.8, "DD-PBE0": -45.6, "PBEsol": -22.4}, {"member": "Ir_Si(-2) in α-quartz SiO₂", "note": "the PAW file's error in its metal's a is large", "HSE06": -59.1, "DD-PBE0": -82.1, "PBEsol": -40.1}, {"member": "Ir_Si(-2) in β-Si₃N₄", "note": "another state is close; the PAW file's error in its metal's a is large", "HSE06": 6.99, "DD-PBE0": 0.79, "PBEsol": 24.2}, {"member": "Ir_Zr(-2) in monoclinic ZrO₂", "note": "a small coupling of Zr is rough; the PAW file's error in its metal's a is large; never the lowest charge", "HSE06": -40.2, "DD-PBE0": -46.5, "PBEsol": -28.0}], "agreement": {"margin": 1.0, "all methods": {"on_each_member's_sign": {"agree": 3, "disagree": 1, "too_close_to_tell": 1}, "on_each_pair's_order": {"agree": 8, "disagree": 1, "too_close_to_tell": 1}}, "DD-PBE0 against HSE06": {"on_each_member's_sign": {"agree": 4, "disagree": 0, "too_close_to_tell": 1}, "on_each_pair's_order": {"agree": 9, "disagree": 0, "too_close_to_tell": 1}, "mean_difference": -12.1, "mean_absolute_difference_as_percent_of_the_mean_size": 38.6, "mean_absolute_difference_in_changes_between_members_as_percent_of_their_mean_size": 28.5}, "PBEsol against HSE06": {"on_each_member's_sign": {"agree": 4, "disagree": 1}, "on_each_pair's_order": {"agree": 9, "disagree": 1}, "mean_difference": 21.4, "mean_absolute_difference_as_percent_of_the_mean_size": 67.9, "mean_absolute_difference_in_changes_between_members_as_percent_of_their_mean_size": 38.9}}}, {"quantity": "the net spin in the space that is nearer to the guest than to any other atom, in electrons", "methods_and_checks": ["These are calculated by DFT in VASP, in HSE06, a dielectric-dependent PBE0, r²SCAN and PBEsol, all at HSE06's static structure, with no spin–orbit coupling. Even in the hybrids, a small isotropic part can be off by tens of per cent or more for that reason, as each record's tests on radicals show. Each cell has one k-point. For the same spin density a coupling goes as 1/S. Against measured couplings, HSE06's median error in size was 7% for nuclei other than transition-metal guests' own, which passed our check, and 39% for those, which missed it: d³ and d⁵ ions were too small, and the d⁷ and d⁸ ions of Co, Ni and Cu too large."], "members": [{"member": "Ir_Al(-1) in α-Al₂O₃", "note": "the PAW file's error in its metal's a is large", "HSE06": 0.727, "DD-PBE0": 0.739, "r²SCAN": 0.714, "PBEsol": 0.674}, {"member": "Ir_Hf(-2) in monoclinic HfO₂", "note": "the PAW file's error in its metal's a is large; never the lowest charge", "HSE06": 0.827, "DD-PBE0": 0.822, "r²SCAN": 0.804, "PBEsol": 0.758}, {"member": "Ir_Si(-2) in α-quartz SiO₂", "note": "the PAW file's error in its metal's a is large", "HSE06": 0.801, "DD-PBE0": 0.827, "r²SCAN": 0.777, "PBEsol": 0.741}, {"member": "Ir_Si(-2) in β-Si₃N₄", "note": "another state is close; the PAW file's error in its metal's a is large", "HSE06": 0.641, "DD-PBE0": 0.642, "r²SCAN": 0.616, "PBEsol": 0.565}, {"member": "Ir_Zr(-2) in monoclinic ZrO₂", "note": "a small coupling of Zr is rough; the PAW file's error in its metal's a is large; never the lowest charge", "HSE06": 0.829, "DD-PBE0": 0.82, "r²SCAN": 0.804, "PBEsol": 0.753}], "agreement": {"margin": 0.02, "all methods": {"on_each_member's_sign": {"agree": 5, "disagree": 0}, "on_each_pair's_order": {"agree": 7, "disagree": 0, "too_close_to_tell": 3}}, "DD-PBE0 against HSE06": {"on_each_member's_sign": {"agree": 5, "disagree": 0}, "on_each_pair's_order": {"agree": 7, "disagree": 0, "too_close_to_tell": 3}, "mean_difference": 0.005, "mean_absolute_difference_as_percent_of_the_mean_size": 1.4, "mean_absolute_difference_in_changes_between_members_as_percent_of_their_mean_size": 18.3}, "r²SCAN against HSE06": {"on_each_member's_sign": {"agree": 5, "disagree": 0}, "on_each_pair's_order": {"agree": 9, "disagree": 0, "too_close_to_tell": 1}, "mean_difference": -0.022, "mean_absolute_difference_as_percent_of_the_mean_size": 2.9, "mean_absolute_difference_in_changes_between_members_as_percent_of_their_mean_size": 5.5}, "PBEsol against HSE06": {"on_each_member's_sign": {"agree": 5, "disagree": 0}, "on_each_pair's_order": {"agree": 7, "disagree": 0, "too_close_to_tell": 3}, "mean_difference": -0.0668, "mean_absolute_difference_as_percent_of_the_mean_size": 8.7, "mean_absolute_difference_in_changes_between_members_as_percent_of_their_mean_size": 13.0}}}]}